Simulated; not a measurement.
{"formula": "CmBN2", "space_group": "R-3c", "property": "Bader charges", "method": {"name": "r²SCAN, with Bader's analysis of the density", "program": "our DFT code", "known_error": "In our tests on over 100 crystals, our DFT code's and VASP's mean charges of an element differed by 0.01 e in the median, and by about 0.3 e at most, in perchlorates, where our DFT code's match a calculation with all the electrons."}, "notes": ["Sites are numbered by element in the order of the structure's list, and are given only where an element's atoms differ by 0.05 e or more.", "A Bader charge is not an oxidation state: in a salt it's usually smaller, and in an alloy it also counts how the atoms share the space.", "Our own script averages the atoms' charges, and gives any maximum of the density on a bond between two like atoms of a non-metal or metalloid to those atoms.", "The values leave out spin–orbit coupling.", "The remaining notes are on the crystal's structure and ground state.", "Nearly all the compounds of Cm from which the hull is built are copies of like elements' compounds, so a missing competing phase is likelier than usual.", "The gap in r²SCAN is typically 20 to 30% too narrow, by our tests.", "With spin–orbit coupling a gap in r²SCAN is usually too narrow, so it needn't be nearer the real one than the gap without.", "r²SCAN can choose the wrong magnetic order, or give one to a crystal that really has none."], "caution": "The crystal's structure or ground state is in some doubt; see the notes after the results.", "structure": {"cell": {"a": 12.05, "c": 6.826}, "sites": [["Cm", "18e", 0.4538, 0, 0.25], ["B", "18e", 0.1199, 0, 0.25], ["N", "18e", 0.2419, 0, 0.25], ["N", "18e", 0.8771, 0, 0.25]], "relaxed_in": "r²SCAN", "starting_structure": "a guess, made by putting other elements into another crystal's structure, with its cell estimated from like compounds, by learned potentials and a fit to DFT's volumes"}, "values": {"mean_charges_e": {"Cm": 1.92, "B": 2.24, "N": -2.08}, "charges_of_unlike_sites_e": {"N1": -1.99, "N2": -2.16}, "mean_basin_volumes_Å3": {"Cm": 16.9, "B": 2.0, "N": 14.4}}, "ground_state": {"method": "r²SCAN", "program": "our DFT code", "energy_above_hull_meV_per_atom": 0, "magnetic_order": "antiferromagnetic"}, "notes_on_the_results": {"notes": ["The remaining notes are on the crystal's structure and ground state.", "The ground state's band edges weren't searched for again with spin–orbit coupling, so its gap with that may be too wide."]}, "run_times": {"this_property": ["Our DFT code, r²SCAN single point with Bader charges (48 atoms, 108 k-points, spin-polarised): 1.7 min on 16 vCPUs (Intel Xeon)."]}}